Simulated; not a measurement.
{"material": "amorphous Al₅₉Y₃₅Si₆ oxide", "family": "silicate, aluminate and oxynitride glasses", "design": {"Al": 59, "Mg": 0, "Sr": 0, "La": 0, "Y": 35, "Sc": 0, "Ta": 0, "Ti": 0, "nitrogen": 0}, "nominal_atomic_percent": {"Al": 23.32, "Y": 13.83, "Si": 2.37, "O": 60.47}, "method": "One small cell of this glass, which a learned potential quenched from the melt. r²SCAN in the DFT code relaxed the atoms without spin, in a cell whose volume the potential had set, and HSE06 was run on the result. A gap lies between a cell's highest filled and lowest empty levels at Γ, so tail and defect states count. The formation energy is from the elements' crystals and O₂ and N₂ molecules, with no correction. The quench is many orders of magnitude faster than any real melt's, and the glass has no hydrogen or pores, so a deposited film may be denser or lighter. This composition may crystallise or unmix when it is really melted.", "check_against_measurements": "None of these values has been checked against measurements.", "atoms_in_the_cell": {"Al": 18, "O": 49, "Si": 2, "Y": 12}, "shows_crystalline_order": false, "formation_energy_ev_per_atom": -3.37, "r2scan_gap_ev": 4.389, "hse06_gap_ev": 5.421, "relaxation": {"converged": true, "steps": 9, "energy_change_ev": -0.075, "largest_force_left_ev_per_angstrom": 0.029}, "structure_from_the_learned_potential": {"cubic_cell_side_angstrom": 10.128, "positions_angstrom": {"Al": [[10.018, 7.475, 1.045], [10.039, 8.288, 8.135], [2.018, 3.981, 4.418], [5.268, 0.43, 6.115], [2.696, 7.324, 3.276], [9.738, 5.657, 3.287], [2.376, 9.149, 6.703], [7.172, 5.311, 3.916], [7.492, 1.114, 2.955], [1.248, 6.482, 5.928], [2.672, 0.852, 4.342], [4.058, 4.457, 9.312], [8.23, 1.057, 5.809], [2.121, 5.095, 1.357], [7.597, 7.812, 2.326], [4.837, 6.196, 1.938], [3.424, 3.191, 6.605], [9.651, 4.044, 5.736]], "O": [[2.922, 0.309, 0.334], [8.84, 9.598, 5.397], [8.727, 0.84, 9.041], [6.42, 6.464, 7.357], [1.214, 4.715, 6.08], [3.637, 4.396, 5.102], [8.233, 8.609, 8.1], [8.289, 7.702, 0.692], [7.671, 5.09, 9.531], [6.993, 0.742, 7.109], [4.236, 7.003, 3.978], [3.865, 9.983, 7.136], [8.229, 4.838, 2.527], [9.219, 1.225, 2.803], [5.243, 3.086, 9.479], [6.96, 7.086, 3.903], [1.811, 0.91, 2.725], [5.055, 5.574, 0.214], [1.058, 9.605, 7.833], [2.61, 2.362, 7.981], [7.061, 1.579, 4.625], [3.181, 8.942, 2.648], [0.096, 3.011, 10.032], [2.66, 7.381, 6.528], [9.346, 7.488, 2.89], [0.445, 5.712, 1.534], [8.922, 4.282, 7.368], [2.341, 3.854, 2.588], [4.979, 2.251, 6.457], [10.027, 7.263, 6.703], [3.084, 6.452, 1.807], [0.244, 3.949, 3.93], [2.416, 4.664, 9.849], [7.318, 9.513, 2.781], [5.636, 4.855, 2.785], [2.357, 2.354, 5.15], [5.861, 7.596, 1.65], [0.907, 8.912, 1.501], [4.431, 0.704, 4.384], [6.385, 4.538, 5.319], [5.87, 8.9, 5.676], [0.317, 7.205, 9.446], [1.321, 6.602, 4.114], [8.805, 5.55, 4.919], [6.157, 9.686, 9.279], [9.525, 2.198, 6.116], [6.356, 2.173, 2.19], [1.825, 9.623, 5.059], [4.218, 4.651, 7.571]], "Si": [[7.522, 10.083, 8.493], [2.257, 9.836, 1.634]], "Y": [[0.452, 1.732, 8.195], [6.614, 7.251, 9.516], [6.705, 4.218, 7.539], [6.679, 3.951, 0.997], [9.879, 5.001, 9.199], [7.849, 7.64, 5.942], [5.271, 2.965, 4.176], [5.33, 8.883, 3.585], [4.602, 6.272, 6.021], [0.397, 2.695, 2.029], [4.256, 1.095, 8.971], [10.074, 9.501, 3.667]]}}, "structure_relaxed_by_dft": {"cubic_cell_side_angstrom": 10.128, "positions_angstrom": {"Al": [[10.038, 7.468, 1.041], [10.039, 8.3, 8.143], [2.025, 4.002, 4.405], [5.267, 0.429, 6.104], [2.719, 7.293, 3.282], [9.752, 5.659, 3.281], [2.368, 9.163, 6.721], [7.189, 5.309, 3.916], [7.472, 1.113, 2.938], [1.24, 6.479, 5.94], [2.651, 0.852, 4.368], [4.076, 4.458, 9.314], [8.205, 1.041, 5.794], [2.136, 5.096, 1.341], [7.614, 7.806, 2.333], [4.85, 6.196, 1.963], [3.427, 3.222, 6.617], [9.65, 4.035, 5.727]], "O": [[2.931, 0.332, 0.38], [8.821, 9.583, 5.388], [8.696, 0.878, 9.01], [6.419, 6.465, 7.354], [1.209, 4.712, 6.093], [3.632, 4.43, 5.109], [8.233, 8.615, 8.119], [8.305, 7.675, 0.703], [7.67, 5.115, 9.51], [6.972, 0.715, 7.093], [4.283, 6.979, 3.942], [3.867, 9.989, 7.144], [8.24, 4.847, 2.52], [9.202, 1.262, 2.825], [5.264, 3.08, 9.449], [6.978, 7.086, 3.918], [1.787, 0.897, 2.743], [5.078, 5.555, 0.232], [1.04, 9.626, 7.838], [2.601, 2.371, 7.973], [7.022, 1.539, 4.614], [3.151, 8.923, 2.669], [0.083, 3.035, 10.041], [2.652, 7.391, 6.524], [9.367, 7.492, 2.903], [0.461, 5.711, 1.534], [8.943, 4.23, 7.375], [2.365, 3.86, 2.581], [4.967, 2.258, 6.446], [10.022, 7.254, 6.722], [3.095, 6.45, 1.794], [0.252, 3.948, 3.92], [2.441, 4.635, 9.855], [7.345, 9.508, 2.781], [5.655, 4.842, 2.788], [2.373, 2.379, 5.132], [5.891, 7.577, 1.645], [0.886, 8.937, 1.482], [4.404, 0.685, 4.383], [6.402, 4.52, 5.313], [5.852, 8.881, 5.661], [0.324, 7.21, 9.443], [1.354, 6.565, 4.125], [8.815, 5.547, 4.924], [6.15, 9.694, 9.274], [9.51, 2.18, 6.075], [6.329, 2.166, 2.188], [1.791, 9.639, 5.088], [4.235, 4.667, 7.573]], "Si": [[7.506, 10.088, 8.486], [2.245, 9.824, 1.65]], "Y": [[0.415, 1.76, 8.172], [6.623, 7.245, 9.534], [6.714, 4.215, 7.557], [6.68, 3.948, 0.997], [9.853, 5.013, 9.186], [7.849, 7.625, 5.95], [5.257, 2.966, 4.178], [5.335, 8.892, 3.572], [4.602, 6.286, 6.024], [0.418, 2.694, 2.023], [4.233, 1.117, 8.965], [10.054, 9.531, 3.668]]}}, "run_times": ["a learned potential's quench at 7 K/ps in LAMMPS, 4 melts to a run, 4 runs (400 to 402 atoms): 2,467 to 4,592 s each on 4 vCPUs (AMD EPYC, Intel Xeon).", "a learned potential's quench of 6 small cells in LAMMPS (81 atoms): 138 s on 4 vCPUs (AMD EPYC).", "r²SCAN relaxation, 6 runs (81 atoms): 33 to 120 s each on 16 vCPUs (AMD EPYC, Intel Xeon).", "r²SCAN single point, 6 runs (81 atoms): 5 to 11 s each on 16 vCPUs (AMD EPYC).", "HSE06 single point, 6 runs (81 atoms): 11 to 36 s each on 16 vCPUs (AMD EPYC, Intel Xeon)."]}